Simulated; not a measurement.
{"material": "P2₁3 RhSi(110) on F-43m BP(110)", "family": "metals on semiconductors and insulators", "design": {"substrate": "BP", "film": "RhSi", "fit": 1}, "method": "One abrupt interface between two stoichiometric slabs in vacuum, at 0 K, with the film strained to the substrate. Indices are on the axes of each space group's standard setting. Each crystal was relaxed beforehand in r²SCAN+rVV10 in VASP. The learned potential PET-MAD ranked its faces and endings, and with D3 chose the arrangement, and but for magnetic metals and some other magnets set the film's thinning and inner displacements and each slab's far face, which DFT holds as they are. r²SCAN+rVV10 in our DFT code (PAW, 480 eV, dipole correction) relaxed up to 6 Å on each side of the interface, and the same atoms of each slab alone, for up to three pairs of endings. The values are those of the pair with the highest work of separation less the cost of its two cuts, which is the potential's less what the bare slabs gain in DFT. Band edges are those of the unstrained bulk crystals in HSE06, plus any spin–orbit shift from r²SCAN in VASP, lined up by the atoms' potentials in each slab's middle, and followed to the interface along any field there.", "check_against_measurements": {"summary": "The barriers were compared with published measurements on 249 pairs, whatever face was measured and with a pair's two barriers related by its measured gap, and were 0.45 eV off for electrons and 0.53 for holes (root mean square), with the largest misses on wide gaps. Their differences between two substrates under one metal beat predicting none, though for electrons only narrowly without the gaps of over 5 eV, but those between two metals on one substrate didn't: they were 0.44 eV off against 0.38, though 70% of those measured at 0.2 eV or more had the right sign. The works were compared with those of 62 pairs, mostly from liquid drops on ceramics or glass and then raised by 28% (the median by which the solid metals' calculated surface energies exceed their liquids' measured surface tensions), and were 0.76 J/m² too high on average, most of all on nitrides, SiC and diamond, and their differences were worse than predicting none (1.04 against 0.54 J/m²). The dipole is unchecked. Where two metals' barriers were calculated to differ by 0.65 eV or more, the measured difference was typically a third of that, so a ranking of metals is the calculation's, and may not hold in real contacts. The 25 electron barriers that were calculated at 0.6 eV or less, with 1.5 eV or more for holes, were 0.5 eV too low on average. About a fifth of the library was added after this comparison: most of its magnets, ordered alloys and semimetals, every crystal of over 24 atoms, and those with Pr, Nd or a noble gas. Eleven electron barriers with those metals, seven of them Cr's, were then 0.77 eV off, or 0.43 without Cr on BN, which was 2.2 eV too low. Three more were stopped unfinished.", "properties": {"electron barrier": {"bar": "missed, with an error in a change of substrate of 0.63 eV, against a bar of 0.40 and 1.31 for predicting no change", "least_change_taken_as_resolved": "0.65 eV"}, "hole barrier": {"bar": "missed, with an error in a change of substrate of 0.80 eV, against a bar of 0.40 and 1.71 for predicting no change", "least_change_taken_as_resolved": "0.8 eV"}}, "failed": {"a barrier's change between two metals on one substrate": "an error of 0.44 eV, against a bar of 0.40 and 0.38 for predicting no change", "work of separation": "an error in a change of 1.04 J/m², against a bar of 0.45 and 0.54 for predicting no change"}}, "known_limit": "Against measurements of liquid metals on crystals with a gap, this method's works of separation did worse than predicting no change. They are those of ideal, clean faces, and can be many times the measured ones, above all on diamond, SiC and nitrides. Our DFT code often warns that a k-mesh, which is shifted off Γ, lacks the crystal's symmetry. For 107 bulk crystals with that warning, the HSE06 gaps were within 0.1 eV of VASP's. Its effect on the slabs is untested.", "warnings": ["Nothing tests how far the two crystals would react in time, or whether this interface could be grown. Other faces, endings or oxygen contents can give very different values."], "substrate": {"formula": "BP", "space_group": "F-43m", "lattice_lengths_A": [4.527, 4.527, 4.527], "face": "(110)", "cells_in_the_ending": 1, "outer_planes_before_relaxing": "BP, BP at 1.6 Å", "on_the_relaxed_bare_face": "each element's outermost atom lies at a depth of 0.0 Å for P and 0.5 Å for B", "hse06_gap_eV": 1.95, "r2scan_rvv10_gap_without_spin_orbit_coupling_eV": 1.38, "spin_orbit_coupling_included": false, "bare_ionisation_energy_eV": 6.08, "bare_electron_affinity_eV": 4.13}, "film": {"formula": "RhSi", "space_group": "P2_13", "lattice_lengths_A": [4.678, 4.678, 4.678], "face": "(110)", "cells_in_the_ending": 1, "outer_planes_before_relaxing": "Si, RhSi at 0.6 Å, Rh at 1.2 Å, Rh at 1.6 Å", "on_the_relaxed_bare_face": "each element's outermost atom lies at a depth of 0.0 Å for Si and 0.6 Å for Rh", "note": "The lattice lengths are the unstrained crystal's, and the bare levels the strained film's.", "bare_work_function_eV": 5.05}, "fit": "1 cell of RhSi(110) on 2 of BP(110), with [001] along [001], in 29.0 Å² and 88 atoms; the film is strained by −3.2% and −3.2% in the plane and +3.3% along its normal", "values": {"electron_barrier_eV": 1.39, "hole_barrier_eV": 0.56, "work_of_separation_J_per_m2": 2.11, "shortest_distance_across_A": 1.95, "interface_dipole_eV": -0.47}, "standard_errors": {}, "definitions": {"electron_barrier_eV": "The substrate's conduction edge less the Fermi level.", "hole_barrier_eV": "The Fermi level less the substrate's valence edge.", "work_of_separation_J_per_m2": "The energy to part the interface into two relaxed slabs, with the film still strained.", "shortest_distance_across_A": "The shortest distance between an atom of the substrate and one of the film.", "interface_dipole_eV": "How far joining raises the film's levels against the substrate's, from where a common vacuum level puts them."}, "search": ["the learned potential PET-MAD, with D3's dispersion, relaxed 32 placings, and has a work of separation of 2.44 J/m² for this one", "BP ends, before relaxing and in one cell of its face, in BP, BP at 1.6 Å", "RhSi ends, before relaxing and in one cell of its face, in Si, RhSi at 0.6 Å, Rh at 1.2 Å, Rh at 1.6 Å", "RhSi is chiral, and the search may have laid it in either hand"], "other_endings": [], "bonding": "shortest distance across 1.95 Å (Si–B, the film's atom first); contacts within 1.17 times their covalent radii and 0.7 Å of both atoms' shortest: Si–B 6.9 per nm² at 1.95–2.11 Å, Rh–P 6.9 per nm² at 2.36–2.59 Å, Si–P 3.5 per nm² at 2.54 Å", "structure": {"cell_A": [[0.0, 4.527, 0.0], [-6.402, 0.0, 0.0], [0.0, 0.0, 50.4]], "symbols": "B P B P B P B P B P B P B P B P B P B P B P B P B P B P B P B P B P B P B P B P B P B P B P B P B P B P B P B P Si Rh Si Rh Rh Rh Si Si Si Rh Si Rh Rh Rh Si Si Si Rh Si Rh Rh Rh Si Si Si Rh Si Rh Rh Rh Si Si", "substrate_atoms": 56, "positions_from_the_learned_potential_A": [[-1.6, 2.03, 8.01], [-3.2, 1.09, 7.54], [-3.2, 0.0, 9.26], [-1.6, 3.43, 9.28], [-1.6, 2.26, 10.89], [-3.2, 1.13, 10.88], [-3.2, 0.0, 12.48], [-1.6, 3.4, 12.48], [-1.6, 2.26, 14.08], [-3.2, 1.13, 14.08], [-3.2, 0.0, 15.68], [-1.6, 3.4, 15.68], [-1.6, 2.26, 17.28], [-3.2, 1.13, 17.28], [-3.2, 0.0, 18.89], [-1.6, 3.4, 18.89], [-1.6, 2.26, 20.49], [-3.2, 1.13, 20.49], [-3.2, 0.0, 22.09], [-1.6, 3.4, 22.09], [-1.6, 2.26, 23.69], [-3.2, 1.13, 23.68], [-3.2, 4.52, 25.28], [-1.6, 3.39, 25.31], [-1.62, 2.25, 26.93], [-3.2, 1.13, 26.86], [-3.19, 0.04, 28.44], [-1.63, 3.43, 28.55], [-4.8, 2.03, 8.01], [-6.4, 1.09, 7.54], [-6.4, 0.0, 9.26], [-4.8, 3.43, 9.28], [-4.8, 2.26, 10.89], [-6.4, 1.13, 10.88], [0.0, 0.0, 12.48], [-4.8, 3.4, 12.48], [-4.8, 2.26, 14.08], [0.0, 1.13, 14.08], [0.0, 0.0, 15.68], [-4.8, 3.4, 15.68], [-4.8, 2.26, 17.28], [0.0, 1.13, 17.28], [0.0, 0.0, 18.89], [-4.8, 3.4, 18.89], [-4.8, 2.26, 20.49], [0.0, 1.13, 20.49], [0.0, 0.0, 22.09], [-4.8, 3.4, 22.09], [-4.8, 2.26, 23.68], [-0.0, 1.13, 23.68], [-0.01, 0.01, 25.27], [-4.8, 3.4, 25.28], [-4.79, 2.23, 26.84], [-0.01, 1.14, 26.87], [-6.39, 4.42, 28.31], [-4.77, 3.36, 28.43], [-0.89, 2.5, 42.86], [-1.48, 0.22, 42.32], [-3.44, 3.43, 42.32], [-3.95, 1.21, 41.63], [-5.62, 3.43, 41.41], [-1.75, 2.54, 40.57], [-6.17, 1.13, 40.82], [-2.41, 0.29, 40.04], [-4.05, 2.55, 39.62], [-4.67, 0.26, 38.98], [-0.23, 3.4, 38.99], [-0.83, 1.15, 38.28], [-2.46, 3.41, 37.92], [-5.02, 2.53, 37.28], [-3.03, 1.12, 37.26], [-5.64, 0.27, 36.66], [-0.84, 2.53, 36.21], [-1.46, 0.26, 35.59], [-3.45, 3.39, 35.61], [-4.03, 1.15, 34.94], [-5.64, 3.41, 34.57], [-1.82, 2.55, 33.91], [-6.23, 1.12, 33.89], [-2.43, 0.24, 33.25], [-3.99, 2.55, 32.82], [-4.63, 0.26, 32.26], [-0.26, 3.38, 32.14], [-0.89, 1.14, 31.67], [-2.37, 3.35, 31.03], [-4.96, 2.52, 30.6], [-3.04, 1.05, 30.25], [-5.82, 0.45, 30.09]], "relaxed_positions_A": [[-1.6, 2.03, 8.01], [-3.2, 1.09, 7.54], [-3.2, 0.0, 9.26], [-1.6, 3.43, 9.28], [-1.6, 2.26, 10.89], [-3.2, 1.13, 10.88], [-3.2, 0.0, 12.48], [-1.6, 3.4, 12.48], [-1.6, 2.26, 14.08], [-3.2, 1.13, 14.08], [-3.2, 0.0, 15.68], [-1.6, 3.4, 15.68], [-1.6, 2.26, 17.28], [-3.2, 1.13, 17.28], [-3.2, 0.0, 18.89], [-1.6, 3.4, 18.89], [-1.6, 2.26, 20.49], [-3.2, 1.13, 20.49], [-3.2, 0.0, 22.09], [-1.6, 3.4, 22.09], [-1.6, 2.26, 23.7], [-3.2, 1.13, 23.69], [-3.2, 4.52, 25.28], [-1.61, 3.4, 25.31], [-1.62, 2.25, 26.93], [-3.21, 1.14, 26.86], [-3.2, 0.04, 28.44], [-1.64, 3.43, 28.55], [-4.8, 2.03, 8.01], [-6.4, 1.09, 7.54], [-6.4, 0.0, 9.26], [-4.8, 3.43, 9.28], [-4.8, 2.26, 10.89], [-6.4, 1.13, 10.88], [0.0, 0.0, 12.48], [-4.8, 3.4, 12.48], [-4.8, 2.26, 14.08], [0.0, 1.13, 14.08], [0.0, 0.0, 15.68], [-4.8, 3.4, 15.68], [-4.8, 2.26, 17.28], [0.0, 1.13, 17.28], [0.0, 0.0, 18.89], [-4.8, 3.4, 18.89], [-4.8, 2.26, 20.49], [0.0, 1.13, 20.49], [0.0, 0.0, 22.09], [-4.8, 3.4, 22.09], [-4.81, 2.26, 23.68], [-0.01, 1.13, 23.68], [-0.01, 0.01, 25.28], [-4.81, 3.4, 25.28], [-4.8, 2.23, 26.85], [-0.02, 1.14, 26.87], [-6.4, 4.43, 28.33], [-4.78, 3.38, 28.43], [-0.86, 2.5, 42.94], [-1.45, 0.23, 42.4], [-3.42, 3.43, 42.4], [-3.92, 1.22, 41.71], [-5.59, 3.44, 41.49], [-1.72, 2.54, 40.65], [-6.14, 1.13, 40.9], [-2.38, 0.29, 40.12], [-4.02, 2.55, 39.7], [-4.64, 0.26, 39.06], [-0.2, 3.41, 39.07], [-0.8, 1.15, 38.36], [-2.43, 3.42, 38.0], [-4.99, 2.53, 37.36], [-3.0, 1.12, 37.34], [-5.61, 0.27, 36.74], [-0.81, 2.54, 36.29], [-1.43, 0.26, 35.67], [-3.42, 3.39, 35.69], [-4.0, 1.15, 35.01], [-5.61, 3.42, 34.62], [-1.79, 2.54, 33.97], [-6.19, 1.12, 33.95], [-2.42, 0.24, 33.31], [-3.97, 2.54, 32.85], [-4.61, 0.24, 32.26], [-0.24, 3.38, 32.23], [-0.86, 1.14, 31.73], [-2.32, 3.36, 31.05], [-4.93, 2.5, 30.62], [-3.01, 1.06, 30.28], [-5.82, 0.44, 30.12]], "largest_force_eV_per_A": 0.018}, "run_times": ["structure search with the learned potential PET-MAD and D3 (88 atoms): 253 s on 16 vCPUs (AMD EPYC).", "r²SCAN+rVV10 potentials and edges of a bulk crystal in our DFT code (2 atoms): 6 s on 16 vCPUs (Intel Xeon).", "HSE06 band edges of a bulk crystal in our DFT code (2 atoms): 7 s on 16 vCPUs (Intel Xeon).", "r²SCAN+rVV10 relaxation of a slab in our DFT code, 3 runs (32 to 88 atoms): 65 to 244 s each on 16 vCPUs (Intel Xeon).", "r²SCAN+rVV10 single point of a slab in our DFT code, 3 runs (32 to 88 atoms): 65 to 222 s each on 16 vCPUs (Intel Xeon)."]}